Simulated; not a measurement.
{"formula": "Ca5Sn2N6", "space_group": "C2/m", "property": "orbital make-up of the electronic states", "method": {"name": "r²SCAN, with Löwdin's projections of the states", "program": "our DFT code", "known_error": "In our tests on 61 crystals, our DFT code and VASP agreed within 0.05 eV on a centre and 1 point on a share nine times in ten, but another choice of orbitals often changes a share by 10 to 60% of itself, and typically moves a centre by 0.1 eV, or by 0.3 for an early metal's d and 0.7 for a metal's p."}, "notes": ["Our DFT code projects the states on free atoms' orbitals, made orthogonal by Löwdin's method, and our own script averages over energy, so counts and shares are approximate.", "A shell's centre is the mean energy of the middle 80% of its filled states, over all its element's atoms, and its marks are the means around their 10% and 90% points. Its count includes its share of the bonds, so a formally empty shell has one too.", "What a shell has below the lowest energy that is counted, as in the 2s bands of N, O and F, is left out, so its count can be short.", "Energies are from the valence-band top, and states are counted down to −12 eV, or −17 for Sn 5s. A shell may have gaps between its marks, so its centre is a mean and needn't be a level. Weight in a distant band can pull a mark far out, and the centre too.", "The shares of the highest filled and the lowest empty state are means over any states that are degenerate with them. Those within 0.3 eV can differ, since a flatter band nearby can outweigh that state.", "The empty d shell of Ca is projected on for the shares, and not for the counts.", "The d shell of Ca is wide enough to take in part of the neighbours' states, so its weight in the filled states can be too high.", "These states are calculated without spin–orbit coupling, which would split Sn 5p.", "The remaining notes are on the crystal's structure and ground state.", "The gap in r²SCAN is typically 20 to 30% too narrow, by our tests."], "caution": "Some of these results are doubtful; see the notes after them.", "values": {"filled_shells": {"Sn 5s": {"electrons_per_atom": 1.0, "centre_eV": -7.96, "lower_mark_eV": -14.5, "upper_mark_eV": -5.0}, "Sn 5p": {"electrons_per_atom": 1.3, "centre_eV": -2.77, "lower_mark_eV": -3.5, "upper_mark_eV": -1.7}, "N 2p": {"electrons_per_atom": 4.6, "centre_eV": -1.4, "lower_mark_eV": -3.8, "upper_mark_eV": -0.4}}, "shares_within_0.3_eV_of_the_valence_band_top_percent": {"N 2p": 89, "Ca 3d": 7, "the rest": 4}, "shares_within_0.3_eV_of_the_conduction_band_bottom_percent": {"N 2p": 28, "Sn 5s": 6, "Ca 3d": 6, "Sn 5p": 3, "the rest": 57}, "shares_of_the_highest_filled_state_percent": {"N 2p": 91, "Ca 3d": 6, "the rest": 3}, "shares_of_the_lowest_empty_state_percent": {"N 2p": 23, "Sn 5s": 6, "Ca 3d": 5, "Sn 5p": 2, "the rest": 65}}, "structure": {"cell": {"a": 6.545, "b": 10.809, "c": 12.191, "beta": 93.76}, "sites": [["Ca", "4g", 0, 0.2343, 0], ["Ca", "4h", 0, 0.2546, 0.5], ["Ca", "4i", 0.0747, 0, 0.7188], ["Ca", "8j", 0.0434, 0.3266, 0.7579], ["Sn", "4i", 0.2938, 0, 0.4392], ["Sn", "4i", 0.3056, 0, 0.9366], ["N", "4i", 0.3784, 0, 0.1056], ["N", "4i", 0.3921, 0, 0.6085], ["N", "8j", 0.1756, 0.1578, 0.3689], ["N", "8j", 0.2113, 0.1627, 0.8634]], "relaxed_in": "r²SCAN", "starting_structure": "a guess, made by putting other elements into another crystal's structure, and relaxing or resizing it with learned potentials"}, "ground_state": {"method": "r²SCAN", "program": "our DFT code", "energy_above_hull_meV_per_atom": 98, "magnetic_order": "none"}, "notes_on_the_results": {"notes": ["The rest of the states lies in shells that aren't named, such as most elements' outer s, or in no orbital, as between the atoms. At the conduction-band bottom it is so large that the named shells are a poor description. Most metals' empty p shells aren't projected on, so their neighbours' counts and shares take in part of that weight.", "The remaining notes are on the crystal's structure and ground state.", "Learned potentials relaxed some other structures of this formula and put them higher, and DFT didn't calculate them, so one may still be lower."]}, "run_times": {"this_property": ["Our DFT code, r²SCAN single point with density of states, 2 runs (26 atoms, 75 k-points, 500-point k-mesh for the density of states): 54 to 65 s each on 16 vCPUs (AMD EPYC).", "Of these, the runs added for the analysis of the shells (methods run: r²SCAN) used 14 vCPU-minutes.", "Of these, the runs added for the analysis of the band edges (methods run: r²SCAN) used 17 vCPU-minutes.", "A calculation may also rest on runs that weren't added for it."]}}